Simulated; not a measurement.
{"series": "Local modes of C_O in polar orthorhombic HfO₂, by charge", "what_changes": "the charge", "about": "These values are gathered from the members' own records, and the series may have further members that aren't given here. A pair of members is compared in the methods that have both. The methods disagree on it if two put it in opposite orders, each by more than any stated margin, and it's otherwise too close to tell if one is within that margin. Signs are counted likewise. A percentage is null where the mean size is within the margin. Agreement between methods doesn't show that they're right.", "quantities": [{"quantity": "the harmonic wavenumber of the highest local vibrational mode of the defect's light atoms and their neighbours, in cm⁻¹", "methods_and_checks": ["Plane-wave PAW DFT in VASP, by finite displacements, in cells of 64 to 224 sites. Each method relaxes the defect itself, on one fixed lattice. A mode counts as local only outside the host's phonon bands, so a defect with none may still vibrate faster than one whose mode lies in a gap between them. Another method's value is for the mode that is highest in r²SCAN, though it may not be that method's own highest. It's r²SCAN's value times their ratio, which may be from a smaller cell or fewer k-points. A small v is a vacancy. For modes of heavier atoms, r²SCAN passed a check against 45 measured lines in semiconductors, with none in an oxide. It found no mode for one. Its harmonic values of the rest were 2.0% off on average and 9% at worst, and its changes between defects in one host were 8% off, with the right sign in 269 of the 270 that were over 3%. HSE06 was about 2% off, and PBEsol and RPBE 3 to 4% too low."], "members": [{"member": "-2", "note": "In r²SCAN it lies 11% above the host's phonon bands. The light atom with the largest share is C (82%), which is nearest to Hf at 2.07 Å and Hf at 2.10 Å.", "r²SCAN": 869.0, "HSE06": 870.0, "PBEsol": 847.0, "RPBE": 868.0}, {"member": "+1", "note": "In r²SCAN it lies 16% above the host's phonon bands. The light atom with the largest share is C (63%), which is nearest to O at 1.46 Å and Hf at 2.21 Å.", "r²SCAN": 909.0, "HSE06": 988.0, "PBEsol": 941.0, "RPBE": 895.0}, {"member": "+2", "note": "In r²SCAN it lies 10% above the host's phonon bands. The light atom with the largest share is C (59%), which is nearest to O at 1.48 Å and O at 1.51 Å.", "r²SCAN": 865.0, "HSE06": 913.0, "PBEsol": 864.0, "RPBE": 852.0}, {"member": "+3", "note": "In r²SCAN it lies 34% above the host's phonon bands. The light atom with the largest share is C (61%), which is nearest to O at 1.40 Å and O at 1.40 Å.", "r²SCAN": 1050.0, "HSE06": 1101.0, "PBEsol": 1041.0, "RPBE": 1024.0}], "agreement": {"margin": 10.0, "all methods": {"on_each_member's_sign": {"agree": 4, "disagree": 0}, "on_each_pair's_order": {"agree": 5, "disagree": 1}}, "HSE06 against r²SCAN": {"on_each_member's_sign": {"agree": 4, "disagree": 0}, "on_each_pair's_order": {"agree": 5, "disagree": 0, "too_close_to_tell": 1}, "mean_difference": 44.8, "mean_absolute_difference_as_percent_of_the_mean_size": 4.8, "mean_absolute_difference_in_changes_between_members_as_percent_of_their_mean_size": 39.8}, "PBEsol against r²SCAN": {"on_each_member's_sign": {"agree": 4, "disagree": 0}, "on_each_pair's_order": {"agree": 5, "disagree": 0, "too_close_to_tell": 1}, "mean_difference": 0.0, "mean_absolute_difference_as_percent_of_the_mean_size": 1.7, "mean_absolute_difference_in_changes_between_members_as_percent_of_their_mean_size": 28.6}, "RPBE against r²SCAN": {"on_each_member's_sign": {"agree": 4, "disagree": 0}, "on_each_pair's_order": {"agree": 5, "disagree": 0, "too_close_to_tell": 1}, "mean_difference": -13.5, "mean_absolute_difference_as_percent_of_the_mean_size": 1.5, "mean_absolute_difference_in_changes_between_members_as_percent_of_their_mean_size": 12.8}}}]}